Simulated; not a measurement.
{"formula": "V6Mn7", "space_group": "R-3m", "property": "magnetic ground state among collinear orders", "method": {"name": "r²SCAN", "program": "dft", "known_error": "On metals of V to Ni other than oxides and halides in our tests, it told rightly whether a magnet has a net moment or is an antiferromagnet in 82 of 96, made strong magnets' net moments 14% too large on average, and gave moments to 13 of 22 that have no magnetic order. Its competing phases and elements may have used any of our builds. Put on one zero, their energies agreed within 0.13 meV per atom in nine of ten, but about one magnetic run in fifty ended in another state."}, "notes": ["The moments are spins alone, and a site's is that within a sphere whose radius is about 0.4 of its atom's shortest bond.", "A label such as V1 counts that element's sites, in the structure's order.", "The polarisation is averaged over about 0.1 eV.", "Moments that are too large can reverse the polarisation's sign, as they do in iron.", "In our tests r²SCAN made most magnetic metals' net moments too large, a few by over half. A weak moment can be several times too large, and even a large one may not be real."], "caution": "Some of these results are doubtful; see the notes after them.", "values": {"magnetic_order": "ferrimagnetic", "kind_of_order_is_decided_in_this_method": true, "net_moment_μB_per_formula_unit": 6.39, "magnetisation_T": 0.45, "site_moments_μB": {"V1": -1.3, "V2": -1.34, "V3": 0.45, "Mn1": -2.38, "Mn2": 2.26}, "spin_polarisation_at_fermi_level_percent": 17, "list_of_orders": [{"order": "the ground state's order (spins opposed in all of the Mn1–Mn2 pairs at 2.37 Å, all of the Mn2–V1 pairs at 2.64 Å and none of the Mn2–Mn2 pairs at 4.06 Å)", "energy_meV_per_magnetic_atom": 0}, {"order": "spins opposed in 5/6 of the Mn1–Mn2 pairs at 2.37 Å, 5/6 of the Mn2–V1 pairs at 2.64 Å and 1/3 of the Mn2–Mn2 pairs at 4.06 Å", "energy_meV_per_magnetic_atom": 22}, {"order": "spins opposed in all of the Mn1–Mn2 pairs at 2.37 Å, none of the Mn2–V1 pairs at 2.64 Å and none of the Mn2–Mn2 pairs at 4.06 Å (0.3 to 1.1 μB on V)", "energy_meV_per_magnetic_atom": 33}]}, "structure": {"cell": {"a": 4.826, "c": 24.799}, "sites": [["V", "6c", 0, 0, 0.1666], ["V", "6c", 0, 0, 0.3509], ["V", "6c", 0, 0, 0.4568], ["Mn", "3a", 0, 0, 0], ["Mn", "18h", 0.1644, 0.8356, 0.7434]], "relaxed_in": "r²SCAN", "starting_structure": "a guess, made by putting other elements into a structure that a learned potential had relaxed, and scaling its cell"}, "ground_state": {"method": "r²SCAN", "program": "dft", "energy_above_hull_meV_per_atom": 265}, "notes_on_the_results": {"notes": ["By their coarse meshes of k-points, the list's energies can be several meV off.", "Spins are opposed in all of the Mn1–Mn2 pairs at 2.37 Å and in none of the Mn2–Mn2 pairs at 2.38 Å.", "This is the lowest state found from 84 collinear starts. The list's distances and energies, per magnetic atom, are from rougher runs with fewer k-points, on the structure relaxed from parallel spins. Some spins of a parallel start turned over by themselves, so there is no relaxed parallel state to compare with. The list leaves out further states, from +40 up. The atoms that count as magnetic here are 2/3 of the V and all of the Mn."]}}